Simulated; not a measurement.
{"formula": "VFe4AlSi2", "space_group": "R-3m", "property": "Seebeck coefficient against doping and temperature", "of": {"carriers": "holes"}, "method": {"name": "Boltzmann equation at a constant relaxation time, on r²SCAN's bands with spin–orbit coupling", "program": "The DFT code and BoltzTraP2 26.3.1", "known_error": "In our tests on 18 doped crystals with gaps under 1 eV in r²SCAN, it missed 76 measured coefficients by 24 μV/K in the median, and nine in ten by under 100."}, "notes": ["BoltzTraP2 interpolated the bands from 163 k-points that symmetry leaves distinct, and misses further points near the edges by about 1 meV.", "Each mass is that of one parabolic band with as many holes and the same conductivity or Seebeck coefficient. Those are of the holes alone, and count the undoped crystal's own among them.", "The values without an axis are for grains of all orientations side by side.", "While one sign of carrier conducts, the coefficient depends on how the relaxation time changes with energy, and not on its length. The second set of values has scattering in proportion to the density of states, which in doped crystals missed measurements by more, nearly always falling short, and sometimes had the wrong sign.", "Doping only moves the Fermi level in the static crystal's bands, which is crude at 10²¹ per cm³. Phonon drag and polarons are left out, and whether the crystal can be so doped or so heated isn't calculated.", "The remaining notes are on the crystal's structure and ground state.", "In an intermetallic compound, boride, carbide or silicide of a transition metal, the gap in r²SCAN can be too wide as well as too narrow."], "caution": "Some of these results are doubtful; see the notes after them.", "structure": {"cell": {"a": 3.92, "c": 19.24}, "sites": [["V", "3a", 0, 0, 0], ["Fe", "6c", 0, 0, 0.1236], ["Fe", "6c", 0, 0, 0.3732], ["Al", "3b", 0, 0, 0.5], ["Si", "6c", 0, 0, 0.2486]], "relaxed_in": "r²SCAN", "starting_structure": "a guess, made by putting other elements into another crystal's structure, and relaxing or resizing it with learned potentials"}, "values": {"net_doping_per_cm3": [1e+18, 1e+19, 1e+20, 1e+21], "seebeck_coefficient_microvolt_per_K": {"300 K": [540, 344, 164, 51], "600 K": [512, 442, 254, 108], "900 K": [313, 345, 318, 163]}, "seebeck_coefficient_with_scattering_by_density_of_states_microvolt_per_K": {"300 K": [454, 264, 109, 6], "600 K": [520, 367, 180, 28], "900 K": [366, 349, 233, 64]}, "seebeck_coefficient_by_axis_microvolt_per_K": {"a": {"300 K": [542, 346, 164, 52], "600 K": [513, 444, 255, 111], "900 K": [312, 345, 321, 168]}, "c": {"300 K": [536, 341, 162, 49], "600 K": [509, 438, 250, 100], "900 K": [316, 344, 310, 152]}}, "conductivity_over_relaxation_time_1e18_per_ohm_m_s": {"300 K": [0.038, 0.38, 3.7, 28], "600 K": [0.057, 0.34, 3.2, 25], "900 K": [0.59, 0.7, 2.6, 21]}, "conductivity_over_relaxation_time_by_axis_1e18_per_ohm_m_s": {"a": {"300 K": [0.039, 0.39, 3.8, 29], "600 K": [0.058, 0.34, 3.3, 26], "900 K": [0.61, 0.73, 2.8, 22]}, "c": {"300 K": [0.037, 0.37, 3.6, 26], "600 K": [0.054, 0.32, 3.1, 23], "900 K": [0.54, 0.65, 2.4, 19]}}, "undoped_seebeck_coefficient_microvolt_per_K": {"600 K": 426, "900 K": 309}, "undoped_seebeck_coefficient_with_scattering_by_density_of_states_microvolt_per_K": {"600 K": 557, "900 K": 368}, "undoped_seebeck_coefficient_by_axis_microvolt_per_K": {"a": {"600 K": 427, "900 K": 307}, "c": {"600 K": 424, "900 K": 313}}, "undoped_conductivity_over_relaxation_time_1e18_per_ohm_m_s": {"600 K": 0.038, "900 K": 0.58}, "undoped_conductivity_over_relaxation_time_by_axis_1e18_per_ohm_m_s": {"a": {"600 K": 0.039, "900 K": 0.6}, "c": {"600 K": 0.037, "900 K": 0.53}}, "undoped_carriers_of_each_sign_per_cm3": {"600 K": 9.9e+17, "900 K": 1.9e+19}, "fermi_level_below_the_valence_band_top_eV": {"300 K": [-0.09, -0.03, 0.05, 0.21], "600 K": [-0.22, -0.13, 0.0, 0.19], "900 K": [-0.21, -0.19, -0.07, 0.14]}, "conductivity_mass_in_electron_masses": {"300 K": [0.74, 0.74, 0.76, 1.0], "600 K": [0.85, 0.85, 0.88, 1.1], "900 K": [1.1, 1.1, 1.1, 1.4]}, "seebeck_mass_in_electron_masses": {"300 K": [1.4, 1.4, 1.5, 1.7], "600 K": [1.6, 1.6, 1.6, 2.0], "900 K": [1.9, 1.9, 1.9, 2.3]}, "highest_power_factor_over_relaxation_time_1e10_W_per_m_K2_s": {"300 K": 10, "600 K": 29, "900 K": 55}, "doping_at_that_power_factor_per_cm3": {"300 K": 1e+20, "600 K": 1e+21, "900 K": 1e+21}, "seebeck_coefficient_at_that_power_factor_microvolt_per_K": {"300 K": 138, "600 K": 108, "900 K": 163}, "gap_of_these_bands_eV": 0.67}, "ground_state": {"method": "r²SCAN", "program": "dft", "energy_above_hull_meV_per_atom": 0, "magnetic_order": "none"}, "notes_on_the_results": {"notes": ["The undoped crystal's own electrons and holes change the coefficient by 10 μV/K or more up to 10¹⁸ per cm³ at 600 K and up to 10¹⁹ at 900 K, and the second set's often at heavier doping and lower temperature too. Those values hang on the gap, and on giving electrons and holes the same relaxation time.", "The bands have a gap of 0.67 eV, against a gap of 0.68 eV without spin–orbit coupling.", "Within 0.3 eV of their top, the valence bands have maxima at Γ (one valley, shared by 3 bands).", "The undoped values hang on the gap, and the coefficient above all on the assumption that electrons and holes have the same relaxation time. At 300 K the gap is too wide for the sums to give them.", "The highest power factor is sought among the dopings of 10¹⁷ to 10²¹ per cm³ that give the coefficient the carriers' own sign, and leave the Fermi level within 0.5 eV of the gap. At 600 and 900 K it is still rising at one of those limits."]}, "run_times": {"this_property": ["r²SCAN+SOC single point with band energies, 3 runs (8 atoms, 242 k-points): from 7 s (bands at 118 k-points) to 10 s (bands at 58 k-points) on 16 vCPUs (AMD EPYC), summing to 25 s.", "BoltzTraP2, band interpolation and Boltzmann transport (8 atoms, 16 bands, 163 irreducible k-points): 14 s on 4 vCPUs (AMD EPYC).", "BoltzTraP2, band interpolation and search for valleys (8 atoms, 16 bands, 163 irreducible k-points): 4 s on 4 vCPUs (AMD EPYC).", "Together these used 7.9 vCPU-minutes."]}}